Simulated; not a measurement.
{"series": "Paramagnetic Li on a cation's site, where that cation's formal charge and the defect's charge add to +4, with S = 3/2", "what_changes": "the host or the site, and with them perhaps the atom that holds the spin", "about": "These values are gathered from the members' own records, and the series may have further members that aren't given here. A pair of members is compared in the methods that have both. The methods disagree on it if two put it in opposite orders, each by more than any stated margin, and it's otherwise too close to tell if one is within that margin. Signs are counted likewise. A percentage is null where the mean size is within the margin. Agreement between methods doesn't show that they're right.", "quantities": [{"quantity": "the isotropic hyperfine coupling of ⁷Li, in MHz", "methods_and_checks": ["These are calculated by DFT in VASP, in HSE06, a dielectric-dependent PBE0, r²SCAN and PBEsol, all at HSE06's static structure, with no spin–orbit coupling. Even in the hybrids, a small isotropic part can be off by tens of per cent or more for that reason, as each record's tests on radicals show. Each cell has one k-point. For the same spin density a coupling goes as 1/S. Against measured couplings, HSE06's median error in size was 7% for nuclei other than transition-metal guests' own, which passed our check, and 39% for those, which missed it: d³ and d⁵ ions were too small, and the d⁷ and d⁸ ions of Co, Ni and Cu too large."], "members": [{"member": "Li_Al(+1) in wurtzite AlN", "note": "another state is close. In PBEsol this coupling differs between the one k-point and a mesh by 13% of the larger.", "HSE06": -1.99, "DD-PBE0": -2.07, "PBEsol": -5.56}, {"member": "Li_Ga(+1) in wurtzite GaN", "note": "another state is close; perhaps not the lowest state. In PBEsol this coupling differs between the one k-point and a mesh by 13% of the larger.", "HSE06": -2.53, "DD-PBE0": -6.04, "PBEsol": -5.32}, {"member": "Li_Ga(+1) in β-Ga₂O₃", "note": "on site 1 of Ga's 2 kinds (4 O at a mean 1.84 Å in the crystal); another state is close", "HSE06": -3.35, "DD-PBE0": -3.41, "PBEsol": -2.52}], "agreement": {"margin": 1.0, "all methods": {"on_each_member's_sign": {"agree": 3, "disagree": 0}, "on_each_pair's_order": {"agree": 0, "disagree": 1, "too_close_to_tell": 2}}, "DD-PBE0 against HSE06": {"on_each_member's_sign": {"agree": 3, "disagree": 0}, "on_each_pair's_order": {"agree": 1, "disagree": 0, "too_close_to_tell": 2}, "mean_difference": -1.22, "mean_absolute_difference_as_percent_of_the_mean_size": 46.4, "mean_absolute_difference_in_changes_between_members_as_percent_of_their_mean_size": null}, "PBEsol against HSE06": {"on_each_member's_sign": {"agree": 3, "disagree": 0}, "on_each_pair's_order": {"agree": 0, "disagree": 1, "too_close_to_tell": 2}, "mean_difference": -1.84, "mean_absolute_difference_as_percent_of_the_mean_size": 91.4, "mean_absolute_difference_in_changes_between_members_as_percent_of_their_mean_size": null}}}, {"quantity": "the net spin in the space that is nearer to the guest than to any other atom, in electrons", "methods_and_checks": ["These are calculated by DFT in VASP, in HSE06, a dielectric-dependent PBE0, r²SCAN and PBEsol, all at HSE06's static structure, with no spin–orbit coupling. Even in the hybrids, a small isotropic part can be off by tens of per cent or more for that reason, as each record's tests on radicals show. Each cell has one k-point. For the same spin density a coupling goes as 1/S. Against measured couplings, HSE06's median error in size was 7% for nuclei other than transition-metal guests' own, which passed our check, and 39% for those, which missed it: d³ and d⁵ ions were too small, and the d⁷ and d⁸ ions of Co, Ni and Cu too large."], "members": [{"member": "Li_Al(+1) in wurtzite AlN", "note": "another state is close", "HSE06": 0.129, "DD-PBE0": 0.128, "r²SCAN": 0.117, "PBEsol": 0.104}, {"member": "Li_Ga(+1) in wurtzite GaN", "note": "another state is close; perhaps not the lowest state", "HSE06": 0.112, "DD-PBE0": 0.098, "r²SCAN": 0.072, "PBEsol": 0.058}, {"member": "Li_Ga(+1) in β-Ga₂O₃", "note": "on site 1 of Ga's 2 kinds (4 O at a mean 1.84 Å in the crystal); another state is close", "HSE06": -0.008, "DD-PBE0": -0.008, "r²SCAN": -0.011, "PBEsol": -0.008}], "agreement": {"margin": 0.02, "all methods": {"on_each_member's_sign": {"agree": 2, "disagree": 0, "too_close_to_tell": 1}, "on_each_pair's_order": {"agree": 2, "disagree": 0, "too_close_to_tell": 1}}, "DD-PBE0 against HSE06": {"on_each_member's_sign": {"agree": 2, "disagree": 0, "too_close_to_tell": 1}, "on_each_pair's_order": {"agree": 2, "disagree": 0, "too_close_to_tell": 1}, "mean_difference": -0.005, "mean_absolute_difference_as_percent_of_the_mean_size": 6.0, "mean_absolute_difference_in_changes_between_members_as_percent_of_their_mean_size": 10.2}, "r²SCAN against HSE06": {"on_each_member's_sign": {"agree": 2, "disagree": 0, "too_close_to_tell": 1}, "on_each_pair's_order": {"agree": 2, "disagree": 0, "too_close_to_tell": 1}, "mean_difference": -0.0183, "mean_absolute_difference_as_percent_of_the_mean_size": 22.1, "mean_absolute_difference_in_changes_between_members_as_percent_of_their_mean_size": 27.0}, "PBEsol against HSE06": {"on_each_member's_sign": {"agree": 2, "disagree": 0, "too_close_to_tell": 1}, "on_each_pair's_order": {"agree": 2, "disagree": 0, "too_close_to_tell": 1}, "mean_difference": -0.0263, "mean_absolute_difference_as_percent_of_the_mean_size": 31.7, "mean_absolute_difference_in_changes_between_members_as_percent_of_their_mean_size": 39.4}}}]}